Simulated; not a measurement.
{"property": "nucleation of a metal on a surface: a small cluster, flat against heaped", "metal": "W", "atoms": 6, "substrate": "monolayer WSe₂", "series": ["W clusters on monolayer WSe₂, by the number of atoms", "Clusters of 6 atoms on monolayer WSe₂, by the metal", "Clusters of 6 W atoms, by the substrate"], "slab": "It's one free-standing layer. Its cell has 48 atoms.", "method": "Plane-wave PAW DFT, with a dipole correction, a 2×2 k-mesh and 0.03 eV of Gaussian smearing, from which the energies are extrapolated to none. r²SCAN+rVV10 (cutoff 450 eV) chose the structures. PBEsol (420 eV) and rev-vdW-DF2 (420 eV) relaxed those again wherever they give a value, with no wider search. Each of these has its own lattice constant. HSE06+D3(BJ) (420 eV) gives single points on r²SCAN+rVV10's structures. In the DFT code each final energy had a search for lower electronic states with collinear spins, which doesn't try every magnetic order. There is no spin–orbit, zero-point or thermal term, and no vibrations were calculated. The free atom is in each method's lowest state, which needn't be the real atom's.", "search": "The learned potentials PET-MAD-S v1.6.0 and PET-OMat-S v1.0.0 (with D3) and a third one relaxed 490 random, grown and altered starts, and any that split or came within 4.3 Å of its periodic image was dropped. r²SCAN+rVV10 at 450 eV on a 1×1 k-mesh shifted off Γ began to relax 22 of their low structures, and went on with 5, of which 3 had the full settings. A potential also chose some of the relaxations' steps, but every structure here ends on DFT's own forces (at most 0.06 eV/Å, or 0.08 in the other relaxed methods).", "definitions": "A cluster is heaped if an atom sits on top of others, or stands over 1.2 Å above one and clearly further from the slab, so an upright one counts. Any other is called flat, and can be tilted, puckered or even three-dimensional. Either may be a saddle. One under which a bond of the slab has parted counts apart, as reacted. Reactions, alloying and defects weren't searched for. But for their difference, the energies are of the lower of flat and heaped, and a positive binding is a gain.", "known_errors": "This method missed our own marks against measurements. In r²SCAN+rVV10, dimers' binding on metals had a median error of 47% (0.09 eV; always guessing the measured median gives 34%), too strong in 6 of 14, with the right sign in 10 of 11 changes over 0.1 eV. Lone atoms' binding, nearly all on metals, had a median error of 26% (0.53 eV; always guessing the measured median gives 15%), too strong in 21 of 26, with the right sign in 48 of 62 changes over 0.1 eV. Whether the flat cluster of six is the lower gave the observed wetting in 50 of 59 pairs, and wrongly said 'wets' in 9 and 'does not wet' in 0, while guessing that metals alone are wetted gets 50. No nitride, silica or passivated face was among these. A search of twice the effort from another seed, on 25 random pairs of this sort, ended over 0.1 eV lower for 8 of 129 structures and as much higher for 1 (by at most 1.2 eV, or 11% of that one's binding against free atoms). It found 6 forms that the first hadn't, and missed 3. With a denser mesh (and a metal one layer thicker) or a wider sheet, the binding per atom of 12 clusters of four against free atoms moved by at most 0.09 eV (2%). Heaped less flat moved by at most 0.11 eV (10% of its mean size), but for one case whose new search missed the lowest heap, by 2.0 eV.", "doubts": ["Some of these results are doubtful; see the notes after them."], "energies_eV": {"heaped less flat, for the whole cluster (positive if flat is lower)": {"r²SCAN+rVV10": -3.0, "PBEsol": -3.25, "rev-vdW-DF2": -2.75, "HSE06+D3(BJ)": -2.53}, "binding per atom, against lone adatoms": {"r²SCAN+rVV10": 3.63, "HSE06+D3(BJ)": 3.39}, "binding of the last atom, against a lone adatom": {"r²SCAN+rVV10": 5.24}, "energy per atom over the bulk metal": {"r²SCAN+rVV10": 3.54, "PBEsol": 3.36, "rev-vdW-DF2": 3.27}, "binding per atom, against free atoms": {"r²SCAN+rVV10": 4.81, "PBEsol": 5.78, "rev-vdW-DF2": 5.46, "HSE06+D3(BJ)": 4.78}, "binding against two clusters, of 4 and 2 atoms": {"r²SCAN+rVV10": 6.82, "PBEsol": 6.97, "rev-vdW-DF2": 6.44, "HSE06+D3(BJ)": 6.48}, "binding against two clusters, of 3 and 3 atoms": {"r²SCAN+rVV10": 7.61, "PBEsol": 7.96, "rev-vdW-DF2": 7.04}}, "agreement_on_the_sign": {"heaped less flat, for the whole cluster (positive if flat is lower)": "all 4 methods agree", "binding per atom, against lone adatoms": "all 4 methods agree"}, "structures_in_r²SCAN+rVV10": {"surface_cell_ang": [[13.2, 0.0], [6.6, 11.43]], "flat": {"shape": "planar", "raised_atoms": 0, "distances_between_neighbours_ang": [2.24, 2.25, 2.43, 2.44, 2.45, 2.46, 2.49, 2.74, 2.75], "each_atom's_nearest_in_the_slab_ang": ["Se 2.64", "Se 2.50", "Se 2.66", "Se 2.60", "Se 2.58", "Se 2.60"], "heights_over_the_clean_slab's_highest_atom_but_H_ang": [2.51, 2.39, 2.51, 2.51, 2.51, 2.44], "largest_move_of_a_slab_atom_but_H_ang": 0.12, "bader_charge_e": 1.07, "atoms'_Hirshfeld_moments_muB": [0.7, -0.1, 0.7, -0.7, -0.7, 0.6], "moment_of_the_cell_muB": 0.0, "highest_filled_and_lowest_empty_level_on_the_mesh_from_the_vacuum_eV": [-4.14, -3.99], "binding_within_the_cluster_lifted_off_and_frozen_eV": 21.24, "binding_of_that_frozen_cluster_to_the_slab_eV": 4.61, "distance_to_its_periodic_image_ang": 8.1, "atoms_from_its_middle_ang": ["W -1.40 2.33 0.03", "W -0.66 0.00 -0.09", "W -1.40 -2.31 0.03", "W 0.84 -2.29 0.04", "W 0.84 2.29 0.03", "W 1.77 -0.02 -0.04"], "nearest_slab_atoms_ang": ["Se -0.60 -0.01 -2.59", "Se 1.12 2.86 -2.47", "Se 1.11 -2.90 -2.48", "Se 2.73 -0.02 -2.46", "Se -2.16 2.82 -2.46", "Se -2.18 -2.85 -2.46"]}, "heaped": {"shape": "three-dimensional", "raised_atoms": 3, "distances_between_neighbours_ang": [2.4, 2.44, 2.45, 2.47, 2.47, 2.52, 2.53, 2.54, 2.57, 2.58, 2.71, 2.73], "each_atom's_nearest_in_the_slab_ang": ["Se 2.51, Se 2.77, Se 2.83", "Se 2.52, Se 2.82, Se 2.88", "Se 2.45, Se 2.60, Se 2.60", "Se 4.29", "Se 4.15", "Se 4.19"], "heights_over_the_clean_slab's_highest_atom_but_H_ang": [1.84, 1.89, 1.62, 3.95, 3.73, 3.77], "largest_move_of_a_slab_atom_but_H_ang": 0.19, "bader_charge_e": 1.2, "atoms'_Hirshfeld_moments_muB": [0.0, 0.0, 0.0, 0.0, 0.0, 0.0], "moment_of_the_cell_muB": 0.0, "highest_filled_and_lowest_empty_level_on_the_mesh_from_the_vacuum_eV": [-3.68, -3.43], "binding_within_the_cluster_lifted_off_and_frozen_eV": 24.25, "binding_of_that_frozen_cluster_to_the_slab_eV": 4.59, "distance_to_its_periodic_image_ang": 10.5, "atoms_from_its_middle_ang": ["W 1.25 -0.93 -0.96", "W -1.27 -0.91 -0.91", "W -0.03 1.48 -1.18", "W 0.02 -1.29 1.15", "W 1.22 0.83 0.93", "W -1.18 0.83 0.97"], "nearest_slab_atoms_ang": ["Se -0.04 -0.18 -2.99", "Se -1.70 2.74 -2.72", "Se 1.64 2.74 -2.73", "Se 1.63 -3.00 -2.76", "Se -1.70 -2.99 -2.77", "Se 3.27 -0.14 -2.78", "Se -3.33 -0.14 -2.78", "W -0.03 1.83 -4.48"]}}, "states_in_HSE06+D3(BJ)": {"flat": {"moment_of_the_cell_muB": 0.0, "highest_filled_and_lowest_empty_level_on_the_mesh_from_the_vacuum_eV": [-4.1, -3.78]}, "heaped": {"moment_of_the_cell_muB": 0.0, "highest_filled_and_lowest_empty_level_on_the_mesh_from_the_vacuum_eV": [-3.72, -3.26]}, "clean slab": {"band_edges_from_the_vacuum_on_a_3x3_mesh_through_Gamma_eV": [-5.48, -3.44]}, "D3's_part_of_heaped_less_flat_which_can_jump_with_coordination_eV": 0.77}, "lone_adatom": {"binding_against_the_free_atom_eV": {"r²SCAN+rVV10": 1.18, "HSE06+D3(BJ)": 1.39}, "in_r²SCAN+rVV10": {"each_atom's_nearest_in_the_slab_ang": ["Se 2.58, Se 2.58, Se 2.58"], "heights_over_the_clean_slab's_highest_atom_but_H_ang": [1.69], "largest_move_of_a_slab_atom_but_H_ang": 0.11, "bader_charge_e": 0.42, "atoms'_Hirshfeld_moments_muB": [4.3], "moment_of_the_cell_muB": 6.0, "highest_filled_and_lowest_empty_level_on_the_mesh_from_the_vacuum_eV": [-4.69, -3.78]}}, "free_atom's_unpaired_electrons": {"r²SCAN+rVV10": 6.0, "PBEsol": 6.0, "rev-vdW-DF2": 6.0, "HSE06+D3(BJ)": 6.0}, "bulk_metal_cohesive_energy_eV": {"r²SCAN+rVV10": 8.35, "PBEsol": 9.14, "rev-vdW-DF2": 8.73}, "clean_slab_in_r²SCAN+rVV10": {"band_edges_from_the_vacuum_on_a_3x3_mesh_through_Gamma_eV": [-5.35, -3.64]}, "other_runs": "Those of the lone adatom, the clean slab and the other references are in this pair's record of two atoms, and each smaller cluster's in its own.", "notes_on_the_results": {"doubts": ["With 1 and 2 W a reacted structure lies lower in r²SCAN+rVV10, so the intact ones that the energies use are only metastable."]}, "run_times": ["relaxations with a learned potential, and not DFT, 5 runs (54 atoms): 1 to 18 s each on one shared H100.", "search for a cluster's structures on the learned potential PET-MAD-S v1.6.0 (54 atoms): 414 s on 8 vCPUs (AMD EPYC).", "search for a cluster's structures on the learned potential PET-OMat-S v1.0.0 (54 atoms): 308 s on 8 vCPUs (AMD EPYC).", "r²SCAN+rVV10 points of a first look at a cluster, in the DFT code, 15 runs (54 atoms): 187 to 572 s each on 8 vCPUs (AMD EPYC).", "r²SCAN+rVV10 points of a first look at a cluster (first steps chosen on PET-MAD-S v1.6.0, corrected to them), in the DFT code, 6 runs (54 atoms): 230 to 362 s each on 8 vCPUs (AMD EPYC).", "r²SCAN+rVV10 points of a first look at a cluster (first steps chosen on PET-OMat-S v1.0.0, corrected to them), in the DFT code (54 atoms): 354 s on 8 vCPUs (AMD EPYC).", "r²SCAN+rVV10 points that relax a cluster (first steps chosen on PET-MAD-S v1.6.0, corrected to them), in the DFT code, 4 runs (54 atoms): 58 to 204 s each on 8 vCPUs (AMD EPYC).", "r²SCAN+rVV10 points that relax a cluster (first steps chosen on PET-OMat-S v1.0.0, corrected to them), in the DFT code (54 atoms): 126 s on 8 vCPUs (Intel Xeon).", "r²SCAN+rVV10 points that relax a cluster, with the search for lower states (first steps chosen on PET-MAD-S v1.6.0, corrected to them), in the DFT code, 3 runs (54 atoms): 349 to 617 s each on 16 vCPUs (AMD EPYC).", "PBEsol points that relax a cluster, with the search for lower states (first steps chosen on PET-MAD-S v1.6.0, corrected to them), in the DFT code, 2 runs (54 atoms): 150 to 264 s each on 16 vCPUs (AMD EPYC).", "rev-vdW-DF2 points that relax a cluster, with the search for lower states (first steps chosen on PET-MAD-S v1.6.0, corrected to them), in the DFT code, 2 runs (54 atoms): 152 to 270 s each on 16 vCPUs (AMD EPYC).", "HSE06+D3(BJ) single point of a cluster on its slab, with the search for lower states, in the DFT code (54 atoms): 71 s on one H200.", "r²SCAN+rVV10 single points of a cluster lifted off its slab, with the search for lower states, in the DFT code, 2 runs (6 atoms): 142 to 172 s each on 8 vCPUs (AMD EPYC).", "HSE06+D3(BJ) single point of a cluster on its slab, with the search for lower states, in the DFT code (54 atoms): 53 s on one H100."]}